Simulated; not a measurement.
{"formula": "RaNbF6", "space_group": "C2/m", "property": "magnetic ordering temperature, exchange couplings and magnons", "method": {"name": "r²SCAN fit to collinear orders' energies, with a classical Monte Carlo", "program": "The DFT code and UppASD 6.0.2", "known_error": "On insulators in our tests, it came within a quarter of the measured ordering temperature for 8 of 17, and was mostly too high."}, "notes": ["These values belong to the calculated collinear order, which may well not be the real one, and another order would have others.", "The couplings are from the energies of collinear orders, with the relaxed crystal held. 20 runs were made, in cells of up to 32 atoms. The k-meshes have 40 to 90 points.", "The model leaves out anisotropy, which can hold a collinear order against a small gain.", "The Curie–Weiss temperature is much rougher than an ordering temperature, and can have the wrong sign where couplings compete.", "A coupling's neighbours are the number of such pairs that an atom of its first site has, on average.", "With the same couplings, quantum spins S would have mean-field and Curie–Weiss temperatures (S + 1)/S times as large as these classical ones.", "The values leave out spin–orbit coupling.", "The remaining notes are on the crystal's structure and ground state.", "Nearly all the compounds of Ra from which the hull is built are copies of like elements' compounds, so a missing competing phase is likelier than usual.", "r²SCAN can choose the wrong magnetic order, or give one to a crystal that really has none."], "caution": "Some of these results are doubtful; see the notes after them.", "values": {"curie_temperature_K": null, "mean_field_temperature_K": null, "curie_weiss_temperature_K": -0.25, "model_keeps_the_order": false, "magnon_bandwidth_meV": null, "mean_spins_with_what_they_induce_μB": {"Nb": 1.0}, "chief_couplings": [{"pair": "Nb–Nb", "distance_Å": 4.93, "neighbours": 2, "J_meV": -0.07}, {"pair": "Nb–Nb", "distance_Å": 5.17, "neighbours": 4, "J_meV": 0.02}, {"pair": "Nb–Nb", "distance_Å": 6.68, "neighbours": 4, "J_meV": 0.0}, {"pair": "Nb–Nb", "distance_Å": 6.82, "neighbours": 2, "J_meV": 0.0}, {"pair": "Nb–Nb", "distance_Å": 7.58, "neighbours": 4, "J_meV": 0.0}, {"pair": "Nb–Nb", "distance_Å": 7.61, "neighbours": 2, "J_meV": -0.01}, {"pair": "Nb–Nb", "distance_Å": 7.78, "neighbours": 2, "J_meV": 0.0}]}, "structure": {"cell": {"a": 6.818, "b": 7.777, "c": 4.926, "beta": 100.96}, "sites": [["Ra", "2a", 0, 0, 0], ["Nb", "2d", 0, 0.5, 0.5], ["F", "4i", 0.2182, 0, 0.5647], ["F", "8j", 0.1023, 0.3198, 0.7721]], "relaxed_in": "r²SCAN", "starting_structure": "a guess, made by putting other elements into another crystal's structure, with its cell estimated from like compounds, by learned potentials and a fit to DFT's volumes"}, "ground_state": {"method": "r²SCAN", "program": "dft", "energy_above_hull_meV_per_atom": 0, "magnetic_order": "ferromagnetic", "kind_of_order_is_decided_in_this_method": false}, "notes_on_the_results": {"notes": ["They are fitted to E = −Σ J e·e over pairs of unit vectors, so a positive J favours parallel spins. There are 7 couplings, out to 7.8 Å, which take in those of longer bonds. The fit misses the energies by 0.00 meV per spin, where those energies span 0.22 meV per spin. One of the orders lies 0.14 meV per spin below the calculated order.", "All of one atom's couplings add up to: Nb −0.07 meV.", "Cooled in UppASD, the model ends in another collinear order, 0.14 meV per spin below this order. In that state the Nb–Nb pairs at 4.93 Å that are parallel in this order have a mean cosine of −1.00, and the Nb–Nb pairs at 7.61 Å that are parallel in this order have a mean cosine of −1.00.", "In a classical Monte Carlo (UppASD) the cooled state orders at 0.57 K, against 0.85 K in mean field. Since that state isn't the collinear order that was calculated, neither of its temperatures is given as a value.", "The remaining notes are on the crystal's structure and ground state.", "The magnetic order is undecided, since the lowest states are too close to rank with confidence.", "The gap depends on the order: in r²SCAN and on the same k-points, another state, with opposed spins and no net moment, has a gap that is 0.07 eV wider.", "Without a U, the gap in r²SCAN of a compound with moments on an open d shell can be several times too narrow."]}, "run_times": {"this_property": ["r²SCAN single point, 20 runs (spin-polarised): from 15 s (16 atoms, 75 k-points) to 2.0 min (32 atoms, 40 k-points) on 16 vCPUs, summing to 17 min.", "UppASD, classical Heisenberg Monte Carlo temperature scan with the model's ground state (1 spin and 10 couplings per cell, supercells of some thousands of spins): 37 s on 16 vCPUs (AMD EPYC).", "Together these used 4.8 vCPU-hours."]}}